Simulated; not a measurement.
{"reaction": "Ru(acac)2(CO)2 + H → Ru(CH3C(O)CHC(CH2)O)(acac)(CO)2 + H2", "what": "Abstraction in the gas: H takes H from C.", "abbreviations": {"acac": "acetylacetonate, C5H7O2"}, "about": "One reaction of two uncharged molecules in the gas. The first is a precursor for atomic layer or chemical vapour deposition, a fragment of one or the product of its earlier exchanges, and the other a co-reactant, etchant, by-product or radical that it may meet. Such reactions run where doses overlap, and are only analogues of those on a surface. The reaction was listed by rule, so the same pair may react faster in another way, and its molecules may never have been made. Each is taken as a monomer, though some, such as BH3 and many of Al's, dimerise. Formulas show which atoms are joined, and no multiple bonds.", "method": {"program": "PySCF 2.15.1, in Gaussian basis sets with density fitting. Elements beyond Kr have scalar-relativistic core potentials, and lighter ones no relativity.", "search": "The learned potential OrbMol-v2 searched each molecule's shapes, conformers and spins. It sought the path from random guesses with the bonds half made, and by drawing the free molecules together, and followed each saddle down on both sides. Isomers of one complex are taken to interconvert freely.", "structures": "The lowest few forms of each molecule and the lowest path's saddles were relaxed in ωB97X-D3(BJ), in def2-TZVP with def2-SVP on C and H. So were that path's intermediates, and the reactants' complex and the deepest one where the potential binds them by over 34 kJ/mol, in one whole spin. That functional also gave the harmonic vibrations (by finite differences), the dipoles, the Mayer bond orders and the Hirshfeld charges, whose free atoms are spherical, spin-restricted Hartree–Fock ones.", "energies": "Single points on those structures in def2-TZVPD, with no counterpoise correction. ωB97M-V is the main method, and each molecule has the spin that is lowest in it. Open shells are unrestricted, and so is a singlet saddle, pair's complex or molecule with a partly filled d shell, where ωB97X-D3(BJ) finds that lower. Those states were tested for stability only in that functional, from which the others start. The d⁰ molecules of Cr, Ru and Os were tested too, unless a doubt says otherwise, but are taken as open shells only where all four functionals prefer that by 8 kJ/mol or more, since exact exchange favours it. Other singlet molecules are restricted and untested. r²SCAN has no exact exchange, and usually puts barriers too low. Spin–orbit coupling is left out, but for the levels of free O, OH and halogen atoms, which are from separate first-order PBE0 runs in our DFT code.", "thermal_terms": "Ideal gases at 1 bar, of rigid rotors with unscaled harmonic vibrations, each in one conformer. The entropy of modes under about 100 cm⁻¹ is damped by Grimme's formula. All the methods share these terms.", "rates": "Transition-state theory from the free reactants over each saddle, with Eckart's tunnelling. That is in series with their meeting, as hard spheres 5 Å across, and with the products' parting, by detailed balance with such a meeting (or for a single product, with its falling apart at kT/h). They're forward rates, in the limit of high pressure, with any complex in a steady state. An error of 10 kJ/mol changes one eightfold at 300 °C. The shared entropies' error can be tenfold too, and isn't in the spread."}, "known_errors": ["Against measurements on small molecules, ωB97M-V missed three of our five marks. Its reaction enthalpies are off by 7 kJ/mol on average (8%) in 27 cases with no transition metal, which passed, and by 20 (24%) in 14 with one, which missed. Its 16 rates of abstraction are off threefold on average, which passed. Its 12 other rates are off twentyfold, and their changes between like cases by 106%, which missed. The worst are its only two of transition metals: Ti(NMe2)4 with NH3 is ten million times too slow, for no known reason, and Fe(CO)4 with H2, which changes spin, 20,000 times too fast. Its 20 activation energies are off by 7 kJ/mol (42%), which missed. In that order CCSD(T), which lacks that Ti case, is off by 6%, 16%, elevenfold, eightfold and 21%. Four more cases have no calculated rate. Nearly all the rates are of silanes and germanes, and none is of Mo, W, Ru, Rh or Ir, nor of an exchange between centres, a silylation, an addition to an oxo or a transfer of O.", "In 47 random cases with a rate, most of them small, a separate search from other random starts gave one over ten times higher in 1 (2%), by 300,000 times, and over ten times lower in 2.", "DFT refines only the potential's lowest saddle for a stage, unless that fails. "], "molecules": {"Ru(acac)2(CO)2": {"spin": "singlet", "reacting_bonds": ["C–H 1.10 Å, order 0.96"], "charges_e": ["Ru +0.45", "C -0.11"], "dipole_D": 2.99, "symmetry_number": 2}, "H": {"spin": "doublet", "dipole_D": 0.0, "symmetry_number": 1}, "Ru(CH3C(O)CHC(CH2)O)(acac)(CO)2": {"spin": "doublet", "charges_e": ["Ru +0.45"], "dipole_D": 3.26, "symmetry_number": 1}, "H2": {"spin": "singlet", "reacting_bonds": ["H–H 0.76 Å, order 1.00"], "dipole_D": 0.0, "symmetry_number": 2}}, "reaction_enthalpy_at_298_K_kJ_mol": {"ωB97M-V": -34.8, "PW6B95-D3(BJ)": -42.9, "PBE0-D3(BJ)": -34.8, "r²SCAN-D4": -56.6, "range": "21.8 kJ/mol, 52% of their mean size", "signs": "agree"}, "of_which_zero_point_kJ_mol": -8.5, "reaction_entropy_at_298_K_J_mol_K": 18.2, "ωB97M-V_reaction_free_energy_at_1_bar_kJ_mol": {"100 °C": -41.9, "200 °C": -44.3, "300 °C": -46.8, "400 °C": -49.5}, "paths": [{"whole_spin": "doublet", "tries": 224, "path": "The lowest found. A lower one may exist.", "stages": [{"saddle_between": "the reactants' complex and the products' complex, by descents on the potential, whose saddle is like this one", "imaginary_mode_cm-1": "1488i", "enthalpy_over_the_free_reactants_at_298_K_kJ_mol": {"ωB97M-V": 29.9, "PW6B95-D3(BJ)": 19.2, "PBE0-D3(BJ)": 15.4, "r²SCAN-D4": -2.3, "range": "32.2 kJ/mol, 193% of their mean size", "signs": "differ"}, "of_which_zero_point_kJ_mol": -6.3, "entropy_at_298_K_J_mol_K": -95.2, "parting": ["C–H 1.32 Å, order 0.51"], "forming": ["H–H 0.96 Å, order 0.49"], "charge_on_the_first_reactants_atoms_e": 0.01, "spin_on_them": 0.55, "structure_Å": "Ru 0.00 0.00 0.00; C 1.11 2.09 3.64; H 0.78 3.03 4.09; H 2.20 2.11 3.50; H 0.89 1.25 4.32; C 0.45 1.81 2.31; O 0.80 0.72 1.76; C -0.47 2.74 1.79; H -0.66 3.63 2.39; C -1.16 2.65 0.57; C -2.04 3.78 0.17; H -2.84 3.50 -0.52; H -1.29 4.55 -0.59; H -2.35 4.46 0.98; O -1.08 1.72 -0.29; C 1.65 -3.66 1.58; H 1.29 -4.39 2.31; H 1.88 -4.16 0.63; H 2.59 -3.22 1.95; C 0.66 -2.54 1.34; O 1.04 -1.70 0.46; C -0.54 -2.53 2.06; H -0.70 -3.35 2.77; C -1.57 -1.58 1.96; C -2.81 -1.73 2.81; H -2.94 -0.83 3.42; H -3.69 -1.81 2.15; H -2.77 -2.61 3.46; O -1.58 -0.56 1.20; C 1.45 0.64 -1.01; O 2.34 1.04 -1.60; C -0.78 -0.78 -1.52; O -1.27 -1.26 -2.43; H -0.75 5.12 -1.15"}], "lowest_complexes_found": [{"what": "the reactants' complex", "enthalpy_over_the_free_reactants_at_298_K_kJ_mol": {"ωB97M-V": 0.6, "PW6B95-D3(BJ)": -1.2, "PBE0-D3(BJ)": -1.3, "r²SCAN-D4": -1.8, "range": "2.4 kJ/mol, of values near zero", "signs": "too near zero to tell"}, "entropy_at_298_K_J_mol_K": -59.7, "parting": ["C–H 1.10 Å, order 0.96"], "forming": ["H–H 3.52 Å, order 0.00"], "charge_on_the_first_reactants_atoms_e": -0.02, "spin_on_them": 0.03}]}], "rates": {"°C": [100, 200, 300, 400], "log10_rate_constant_cm3_per_molecule_and_s": {"ωB97M-V": [-14.9, -14.1, -13.5, -13.0], "PW6B95-D3(BJ)": [-13.4, -12.9, -12.5, -12.2], "PBE0-D3(BJ)": [-12.9, -12.5, -12.2, -11.9], "r²SCAN-D4": [-11.0, -10.9, -10.8, -10.7], "range": [3.9, 3.2, 2.7, 2.3]}, "ωB97M-V_log10_chance_per_collision": [-6.2, -5.5, -4.9, -4.5], "ωB97M-V_limited_at_300_°C_by": "a saddle", "ωB97M-V_tunnelling_factor_at_the_highest_saddle": [4.7, 2.5, 1.9, 1.6]}, "run_times": ["search over shapes, conformers and spins, with the learned potential OrbMol-v2, 2 runs (32 to 33 atoms): 303 to 311 s each on 16 vCPUs (AMD EPYC).", "ωB97X-D3(BJ) relaxations and vibrations, and single points in four functionals, in PySCF, 2 runs (32 to 33 atoms): 7,561 to 8,646 s each on 32 vCPUs (AMD EPYC).", "ωB97X-D3(BJ) relaxations and vibrations, and single points in four functionals, in PySCF, 2 runs (1 to 2 atoms): 3 to 8 s each on 4 vCPUs (AMD EPYC).", "search over shapes, conformers and spins, with the learned potential OrbMol-v2 (2 atoms): 12 s on 4 vCPUs (Intel Xeon).", "search for a reaction's path, with the learned potential OrbMol-v2, 2 runs (34 atoms): 957 to 1,618 s each on 16 vCPUs (AMD EPYC).", "ωB97X-D3(BJ) saddle search and vibrations, and single points in four functionals, in PySCF (34 atoms): 9,502 s on 32 vCPUs (Intel Xeon).", "ωB97X-D3(BJ) relaxation of a complex, its vibrations, and single points in four functionals, in PySCF (34 atoms): 14,256 s on 32 vCPUs (AMD EPYC)."]}